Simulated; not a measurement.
{"series": "Local modes of Li_Ga–N_O in β-Ga₂O₃, by charge", "what_changes": "the charge", "about": "These values are gathered from the members' own records, and the series may have further members that aren't given here. A pair of members is compared in the methods that have both. The methods disagree on it if two put it in opposite orders, each by more than any stated margin, and it's otherwise too close to tell if one is within that margin. Signs are counted likewise. A percentage is null where the mean size is within the margin. Agreement between methods doesn't show that they're right.", "quantities": [{"quantity": "the harmonic wavenumber of the highest local vibrational mode of the defect's light atoms and their neighbours, in cm⁻¹", "methods_and_checks": ["Plane-wave PAW DFT in VASP, by finite displacements, in cells of 64 to 224 sites. Each method relaxes the defect itself, on one fixed lattice. A mode counts as local only outside the host's phonon bands, so a defect with none may still vibrate faster than one whose mode lies in a gap between them. Another method's value is for the mode that is highest in r²SCAN, though it may not be that method's own highest. It's r²SCAN's value times their ratio, which may be from a smaller cell or fewer k-points. A small v is a vacancy. For modes of heavier atoms, r²SCAN passed a check against 45 measured lines in semiconductors, with none in an oxide. It found no mode for one. Its harmonic values of the rest were 2.0% off on average and 9% at worst, and its changes between defects in one host were 8% off, with the right sign in 269 of the 270 that were over 3%. HSE06 was about 2% off, and PBEsol and RPBE 3 to 4% too low."], "members": [{"member": "0", "note": "In r²SCAN it lies 31% above the host's phonon bands. The light atom with the largest share is N (56%), which is nearest to O at 1.37 Å and Ga at 1.94 Å.", "r²SCAN": 1057.0, "HSE06": 1157.0, "PBEsol": 1089.0, "RPBE": 1043.0}, {"member": "+1", "note": "In r²SCAN it lies 63% above the host's phonon bands. The light atom with the largest share is N (56%), which is nearest to O at 1.28 Å and Ga at 2.20 Å.", "r²SCAN": 1316.0, "HSE06": 1425.0, "PBEsol": 1342.0, "RPBE": 1282.0}, {"member": "+2", "note": "In r²SCAN it lies 38% above the host's phonon bands. The light atom with the largest share is N (59%), which is nearest to O at 1.34 Å and O at 1.35 Å.", "r²SCAN": 1119.0, "HSE06": 1191.0, "PBEsol": 1108.0, "RPBE": 1087.0}, {"member": "+3", "note": "In r²SCAN it lies 74% above the host's phonon bands. The light atom with the largest share is N (57%), which is nearest to O at 1.23 Å and O at 1.26 Å.", "r²SCAN": 1407.0, "HSE06": 1508.0, "PBEsol": 1397.0, "RPBE": 1381.0}], "agreement": {"margin": 10.0, "all methods": {"on_each_member's_sign": {"agree": 4, "disagree": 0}, "on_each_pair's_order": {"agree": 6, "disagree": 0}}, "HSE06 against r²SCAN": {"on_each_member's_sign": {"agree": 4, "disagree": 0}, "on_each_pair's_order": {"agree": 6, "disagree": 0}, "mean_difference": 95.5, "mean_absolute_difference_as_percent_of_the_mean_size": 7.8, "mean_absolute_difference_in_changes_between_members_as_percent_of_their_mean_size": 9.0}, "PBEsol against r²SCAN": {"on_each_member's_sign": {"agree": 4, "disagree": 0}, "on_each_pair's_order": {"agree": 6, "disagree": 0}, "mean_difference": 9.25, "mean_absolute_difference_as_percent_of_the_mean_size": 1.6, "mean_absolute_difference_in_changes_between_members_as_percent_of_their_mean_size": 13.2}, "RPBE against r²SCAN": {"on_each_member's_sign": {"agree": 4, "disagree": 0}, "on_each_pair's_order": {"agree": 6, "disagree": 0}, "mean_difference": -26.5, "mean_absolute_difference_as_percent_of_the_mean_size": 2.2, "mean_absolute_difference_in_changes_between_members_as_percent_of_their_mean_size": 5.3}}}]}